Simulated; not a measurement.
{"formula": "Ba3Pt2ZrO9", "space_group": "P6_3/mmc", "property": "elastic stiffness", "method": {"name": "r²SCAN, from the stresses under small strains with the atoms relaxed, at 0 K", "program": "dft", "known_error": "In our tests of r²SCAN on semiconductors and insulators without moments, the bulk modulus was typically 6% from the measured one (167 crystals), and the shear modulus 4%, mostly too high (57)."}, "notes": ["The values leave out spin–orbit coupling.", "The remaining notes are on the crystal's structure and ground state.", "In our tests on compounds of Rh, Ir, Pd, Pt or Au with oxygen or a halogen, the gap in r²SCAN was typically 30 to 50% narrower than HSE06's, which may itself be too wide.", "With spin–orbit coupling a gap in r²SCAN is usually too narrow, so it needn't be nearer the real one than the gap without."], "caution": "Some of these results are doubtful; see the notes after them.", "values": {"bulk_modulus_GPa": null, "shear_modulus_GPa": null, "young_modulus_GPa": null, "poisson_ratio": null, "elastically_stable": null, "elastic_constants_GPa": null, "density_g_per_cm3": 8.02}, "structure": {"cell": {"a": 5.809, "c": 14.701}, "sites": [["Ba", "2b", 0, 0, 0.25], ["Ba", "4f", "1/3", "2/3", 0.0907], ["Pt", "4f", "1/3", "2/3", 0.6575], ["Zr", "2a", 0, 0, 0], ["O", "6h", 0.516, 0.032, 0.25], ["O", "12k", 0.1686, 0.3372, 0.5805]], "relaxed_in": "r²SCAN", "starting_structure": "a guess, made by putting other elements into another crystal's structure, and relaxing or resizing it with learned potentials"}, "ground_state": {"method": "r²SCAN", "program": "dft", "energy_above_hull_meV_per_atom": 0, "magnetic_order": "none"}, "notes_on_the_results": {"notes": ["Two cells with opposite strains lie on average 0.05 meV per atom lower than they would if their stress were linear in the strain, so the stresses give no reliable elastic constants. That happens where the structure is a shallow saddle at 0 K, so that a small strain of either sign tips its atoms off their places.", "A linear fit to the stresses all the same gives, in GPa, C₁₁ = 223, C₁₂ = 85.2, C₁₃ = 95.9, C₃₃ = 243, C₄₄ = 4.0 (atoms relaxed under strains of about 1%, x along a and y in the plane of a and b). Hill's mean of those gives a bulk modulus of 138 GPa and a shear modulus of 26.1 GPa. These numbers may be far off, and don't count as results.", "The remaining notes are on the crystal's structure and ground state.", "The ground state's band edges weren't searched for again with spin–orbit coupling, so its gap with that may be too wide."]}, "run_times": {"this_property": ["r²SCAN relaxation in a fixed cell for the elastic constants, 5 runs (30 atoms, 50 k-points): from 8 s (1 step) to 35 s (6 steps) on 16 vCPUs (AMD EPYC), summing to 1.8 min."]}}